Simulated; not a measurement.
{"formula": "K2Al(IO3)6", "space_group": "R-3", "property": "band gap", "method": {"name": "HSE06, without phonons or spin–orbit coupling", "program": "dft", "known_error": "In our tests HSE06 and r²SCAN disagreed on which magnets are half-metals, as on Co₂MnSi and Co₂FeSi, and we have no test of one spin's gap against measurement."}, "notes": ["HSE06 exaggerates a metal's splitting of the spins, and can make a half-metal of one that really has no such gap, or no moments.", "The calculation keeps the crystal's symmetry, so it could miss a gap that needs orbitals or charges to order, or atoms to pair.", "The remaining notes are on the crystal's structure and ground state.", "Without a U, r²SCAN can turn an insulating oxide or halide with moments into a metal.", "r²SCAN can give a metal moments that are too large, or that the real one lacks, and can choose the wrong order."], "caution": "The crystal's structure or ground state is in some doubt; see the notes after the results.", "structure": {"cell": {"a": 11.211, "c": 11.182}, "sites": [["K", "6c", 0, 0, 0.3252], ["Al", "3a", 0, 0, 0], ["I", "18f", 0.023, 0.4093, 0.775], ["O", "18f", 0.0473, 0.5689, 0.3654], ["O", "18f", 0.0661, 0.5414, 0.1194], ["O", "18f", 0.0682, 0.1541, 0.1046]], "relaxed_in": "r²SCAN", "starting_structure": "a guess, made by putting other elements into another crystal's structure, and relaxing or resizing it with learned potentials"}, "values": {"band_gap_eV": 0.0, "gap_of_one_spin_eV": 4.77}, "ground_state": {"method": "r²SCAN", "program": "dft", "energy_above_hull_meV_per_atom": 18, "band_gap_eV": 0.0, "band_gap_with_spin_orbit_eV": 0.0, "magnetic_order": "ferromagnetic", "kind_of_order_is_decided_in_this_method": false}, "notes_on_the_results": {"notes": ["It is a half-metal in HSE06: the majority spin has a gap of 4.77 eV, with the Fermi level about 0.2 eV above the gap's lower edge.", "In r²SCAN it isn't a half-metal.", "The remaining notes are on the crystal's structure and ground state.", "The magnetic order is undecided, since no order with opposed spins was tried.", "The ground state's Fermi level lies about 0.1 eV below a gap of about 3.7 eV, with 1 hole between them for every 27 atoms. A functional without exact exchange, or a high symmetry, can spread out a carrier that the real crystal traps."]}, "run_times": {"this_property": ["HSE06 single point with band energies (27 atoms, 54 k-points, bands at 6 k-points, spin-polarised): 3.5 min on 32 vCPUs (Intel Xeon)."]}}